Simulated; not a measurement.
{"property": "nucleation of a metal on a surface: a small cluster, flat against heaped", "metal": "Ag", "atoms": 3, "substrate": "bare θ-TaN(0001), ending in Ta", "series": ["Ag clusters on bare θ-TaN(0001), ending in Ta, by the number of atoms", "Clusters of 3 atoms on bare θ-TaN(0001), ending in Ta, by the metal", "Clusters of 3 Ag atoms, by the substrate"], "slab": "The slab was cut from the bulk crystal, with 7 atomic layers, and Ta outermost on both sides. The lowest 3 are held at the bulk's places. Its cell has 84 atoms. θ-TaN has the structure of WC, and isn't the usual hexagonal phase, ε. Barrier films are mostly cubic or amorphous.", "method": "Plane-wave PAW DFT, with a dipole correction, a 3×3 k-mesh and 0.15 eV of Gaussian smearing, from which the energies are extrapolated to none. PBEsol (cutoff 510 eV) chose the structures. r²SCAN+rVV10 (510 eV) and RPBE (510 eV) relaxed those again wherever they give a value, with no wider search. All are on r²SCAN+rVV10's lattice. In the DFT code each final energy had a search for lower electronic states with collinear spins, which doesn't try every magnetic order. There is no spin–orbit, zero-point or thermal term, and no vibrations were calculated. The free atom is in each method's lowest state, which needn't be the real atom's.", "search": "The learned potentials PET-MAD-S v1.6.0 and PET-OMat-S v1.0.0 (with D3) and a third one relaxed 370 random, grown and altered starts, and any that split or came within 4.3 Å of its periodic image was dropped. PBEsol at 450 eV on a 2×2 k-mesh shifted off Γ began to relax 17 of their low structures, and went on with 7, of which 4 had the full settings. A potential also chose some of the relaxations' steps, but every structure here ends on DFT's own forces (at most 0.06 eV/Å, or 0.08 in the other relaxed methods).", "definitions": "A cluster is heaped if an atom sits on top of others, or stands over 1.2 Å above one and clearly further from the slab, so an upright one counts. Any other is called flat, and can be tilted, puckered or even three-dimensional. Either may be a saddle. One under which a bond of the slab has parted counts apart, as reacted. Reactions, alloying and defects weren't searched for. But for their difference, the energies are of the lower of flat and heaped, and a positive binding is a gain.", "known_errors": "This method missed our own marks against measurements. In r²SCAN+rVV10, dimers' binding on metals had a median error of 47% (0.09 eV; always guessing the measured median gives 34%), too strong in 6 of 14, with the right sign in 10 of 11 changes over 0.1 eV. Lone atoms' binding, nearly all on metals, had a median error of 26% (0.53 eV; always guessing the measured median gives 15%), too strong in 21 of 26, with the right sign in 48 of 62 changes over 0.1 eV. Whether the flat cluster of six is the lower gave the observed wetting in 50 of 59 pairs, and wrongly said 'wets' in 9 and 'does not wet' in 0, while guessing that metals alone are wetted gets 50. No nitride, silica or passivated face was among these. A search of twice the effort from another seed, on 25 random pairs of this sort, ended over 0.1 eV lower for 8 of 129 structures and as much higher for 1 (by at most 1.2 eV, or 11% of that one's binding against free atoms). It found 6 forms that the first hadn't, and missed 3. With a denser mesh (and a metal one layer thicker) or a wider sheet, the binding per atom of 12 clusters of four against free atoms moved by at most 0.09 eV (2%). Heaped less flat moved by at most 0.11 eV (10% of its mean size), but for one case whose new search missed the lowest heap, by 2.0 eV.", "doubts": ["Some of these results are doubtful; see the notes after them."], "energies_eV": {"heaped less flat, for the whole cluster (positive if flat is lower)": {"PBEsol": 1.64, "RPBE": 1.25}, "binding per atom, against lone adatoms": {"PBEsol": 0.06, "r²SCAN+rVV10": 0.01, "RPBE": -0.04}, "binding of the last atom, against a lone adatom": {"PBEsol": 0.14, "r²SCAN+rVV10": 0.05, "RPBE": -0.06}, "energy per atom over the bulk metal": {"PBEsol": -0.37, "r²SCAN+rVV10": -0.32, "RPBE": -0.53}, "binding per atom, against free atoms": {"PBEsol": 3.46, "r²SCAN+rVV10": 3.49, "RPBE": 2.55}}, "agreement_on_the_sign": {"heaped less flat, for the whole cluster (positive if flat is lower)": "all 2 methods agree", "binding per atom, against lone adatoms": "too close to tell, as a value is within 0.04 eV of zero"}, "changes_of_form": ["In r²SCAN+rVV10 the heaped cluster became flat.", "Of the heaped structures that PBEsol followed, 3 became flat. So the one that is given may be barely stable, or a saddle."], "structures_in_PBEsol": {"surface_cell_ang": [[10.15, 0.0], [-5.07, 8.79]], "flat": {"shape": "planar", "raised_atoms": 0, "distances_between_neighbours_ang": [2.92, 2.92, 2.92], "each_atom's_nearest_in_the_slab_ang": ["Ta 2.77, Ta 2.77, Ta 2.81", "Ta 2.77, Ta 2.77, Ta 2.82", "Ta 2.77, Ta 2.77, Ta 2.82"], "heights_over_the_clean_slab's_highest_atom_but_H_ang": [2.2, 2.2, 2.2], "largest_move_of_a_slab_atom_but_H_ang": 0.05, "bader_charge_e": -1.09, "atoms'_Hirshfeld_moments_muB": [0.0, 0.0, 0.0], "moment_of_the_cell_muB": 0.0, "work_function_eV": 4.14, "binding_within_the_cluster_lifted_off_and_frozen_eV": 2.7, "binding_of_that_frozen_cluster_to_the_slab_eV": 7.68, "distance_to_its_periodic_image_ang": 7.8, "atoms_from_its_middle_ang": ["Ag -0.84 -1.46 0.00", "Ag 1.69 0.00 0.00", "Ag -0.84 1.46 0.00"], "nearest_slab_atoms_ang": ["Ta 0.86 1.50 -2.18", "Ta -1.73 0.00 -2.18", "Ta 0.86 -1.50 -2.18", "Ta -1.72 -2.97 -2.21", "Ta -1.72 2.97 -2.21", "Ta 3.43 0.00 -2.21"]}, "heaped": {"shape": "planar", "raised_atoms": 1, "distances_between_neighbours_ang": [2.65, 2.66, 2.92], "each_atom's_nearest_in_the_slab_ang": ["Ta 4.15", "Ta 2.75, Ta 2.79, Ta 2.81", "Ta 2.75, Ta 2.79, Ta 2.81"], "heights_over_the_clean_slab's_highest_atom_but_H_ang": [4.18, 2.2, 2.2], "largest_move_of_a_slab_atom_but_H_ang": 0.04, "bader_charge_e": -0.83, "atoms'_Hirshfeld_moments_muB": [0.0, 0.0, 0.0], "moment_of_the_cell_muB": 0.0, "work_function_eV": 4.45, "binding_within_the_cluster_lifted_off_and_frozen_eV": 3.04, "binding_of_that_frozen_cluster_to_the_slab_eV": 5.7, "distance_to_its_periodic_image_ang": 7.8, "atoms_from_its_middle_ang": ["Ag 0.33 0.57 1.32", "Ag 1.10 -1.02 -0.66", "Ag -1.43 0.44 -0.66"], "nearest_slab_atoms_ang": ["Ta 0.26 0.45 -2.83", "Ta 2.82 -1.05 -2.86", "Ta -2.32 1.92 -2.86", "Ta 0.23 -2.54 -2.86", "Ta -2.32 -1.07 -2.86"]}}, "lone_adatom": {"binding_against_the_free_atom_eV": {"PBEsol": 3.4, "r²SCAN+rVV10": 3.48, "RPBE": 2.59}, "in_PBEsol": {"each_atom's_nearest_in_the_slab_ang": ["Ta 2.76, Ta 2.76, Ta 2.77"], "heights_over_the_clean_slab's_highest_atom_but_H_ang": [2.16], "largest_move_of_a_slab_atom_but_H_ang": 0.04, "bader_charge_e": -0.36, "atoms'_Hirshfeld_moments_muB": [0.0], "moment_of_the_cell_muB": 0.0, "work_function_eV": 4.58}}, "free_atom's_unpaired_electrons": {"PBEsol": 1.0, "r²SCAN+rVV10": 1.0, "RPBE": 1.0}, "bulk_metal_cohesive_energy_eV": {"PBEsol": 3.09, "r²SCAN+rVV10": 3.17, "RPBE": 2.02}, "clean_slab_in_PBEsol": {"work_function_eV": 5.13}, "other_runs": "Those of the lone adatom, the clean slab and the other references are in this pair's record of two atoms, and each smaller cluster's in its own.", "notes_on_the_results": {"doubts": ["The program questioned the state or energy of the clean slab in r²SCAN+rVV10 (lower_energy_magnetic_state, unconfirmed_state).", "The clean slab is magnetic in r²SCAN+rVV10, which may be an artefact, and the energies there include whatever of that magnetism the metal quenches."]}, "run_times": ["relaxations with a learned potential, and not DFT, 3 runs (87 atoms): 1 to 17 s each on one shared H100.", "search for a cluster's structures on the learned potential PET-MAD-S v1.6.0 (87 atoms): 493 s on 8 vCPUs (AMD EPYC).", "search for a cluster's structures on the learned potential PET-OMat-S v1.0.0 (87 atoms): 303 s on 8 vCPUs (AMD EPYC).", "PBEsol points of a first look at a cluster, in the DFT code, 5 runs (87 atoms): 87 to 122 s each on 8 vCPUs (AMD EPYC, Intel Xeon).", "PBEsol points of a first look at a cluster (first steps chosen on PET-MAD-S v1.6.0, corrected to them), in the DFT code, 3 runs (87 atoms): 95 to 104 s each on 8 vCPUs (AMD EPYC).", "PBEsol points of a first look at a cluster (first steps chosen on PET-OMat-S v1.0.0, corrected to them), in the DFT code, 9 runs (87 atoms): 81 to 218 s each on 8 vCPUs (AMD EPYC, Intel Xeon).", "PBEsol points that relax a cluster (first steps chosen on PET-OMat-S v1.0.0, corrected to them), in the DFT code, 3 runs (87 atoms): 94 to 316 s each on 8 vCPUs (AMD EPYC, Intel Xeon).", "PBEsol points that relax a cluster, with the search for lower states (first steps chosen on PET-MAD-S v1.6.0, corrected to them), in the DFT code (87 atoms): 483 s on 16 vCPUs (AMD EPYC).", "PBEsol points that relax a cluster, with the search for lower states (first steps chosen on PET-OMat-S v1.0.0, corrected to them), in the DFT code, 3 runs (87 atoms): 507 to 1,104 s each on 16 vCPUs (AMD EPYC, Intel Xeon).", "r²SCAN+rVV10 points that relax a cluster, with the search for lower states (first steps chosen on PET-MAD-S v1.6.0, corrected to them), in the DFT code (87 atoms): 4,148 s on 16 vCPUs (AMD EPYC).", "RPBE points that relax a cluster, with the search for lower states (first steps chosen on PET-MAD-S v1.6.0, corrected to them), in the DFT code (87 atoms): 867 s on 16 vCPUs (AMD EPYC).", "PBEsol single points of a cluster lifted off its slab, with the search for lower states, in the DFT code, 2 runs (3 atoms): 14 to 45 s each on 8 vCPUs (AMD EPYC, Intel Xeon).", "r²SCAN+rVV10 points that relax a cluster, with the search for lower states (first steps chosen on PET-OMat-S v1.0.0, corrected to them), in the DFT code (87 atoms): 4,830 s on 16 vCPUs (AMD EPYC).", "RPBE points that relax a cluster, with the search for lower states (first steps chosen on PET-OMat-S v1.0.0, corrected to them), in the DFT code (87 atoms): 902 s on 16 vCPUs (AMD EPYC)."]}